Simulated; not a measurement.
{"property": "ideal shear strength", "host": "ScN", "host_structure": "rock-salt", "load": "shear on (0 0 1) along [1 1 0]", "series": ["Ideal strengths of rock-salt ScN", "The ideal strength of rock-salt crystals in shear on (0 0 1) along [1 1 0]"], "definition": "The crystal's (0 0 1) planes, whose normal is z, are sheared evenly towards [1 1 0], which is x, with its atoms and the other five stresses relaxed. The ideal strength is the first peak of the true stress against the engineering strain, along a path that keeps the cell's periodicity and the symmetry that the load leaves. It is an upper bound for a crystal with no defects, and real ones usually fail far below it.", "method": "r²SCAN, PBEsol and RPBE each relaxed the crystal and followed its own path, in VASP 6.6.1 (a patched build), in a cell of 2 atoms with 864 k-points and Gaussian smearing of 0.07 eV. All values are from plane waves to 600 eV and the PAW datasets Sc_sv_GW and N_GW_new. Stresses were corrected for the basis's Pulay stress. An optimiser of ours relaxed whatever the load's symmetry leaves free, until what was left should change the stress by about 1% or 0.02 GPa, though a point, even the peak, can be some 6% high where the crystal is about to give way. The highest point was then nudged, within that symmetry, and relaxed again more tightly. A fall of under 2% or 0.03 GPa isn't counted as a peak. The peak is the highest calculated point, so its strain can be off by half a step, and its stress can be about 2% low. HSE06 is a single point at r²SCAN's peak, on 216 k-points. Its stress is the slope of its energy along that path, with r²SCAN's change to the finer mesh added, so it only estimates its own peak. The runs had no spin, and at the highest stress a start from parallel moments found no lower state. r²SCAN's path was tested near its highest stress, and further back if it was unstable there. The test took the phonons by finite displacements (Phonopy), at the 16 wavevectors of a supercell of 32 atoms with 20 k-points, and long waves in every direction from the elastic constants under that stress. It misses instabilities at other wavevectors, and any that has healed by that strain. Wavevectors are in the conventional cell's reciprocal vectors. A long wave's stiffness isn't given where a phonon at Γ is imaginary. Gaps are those on the k-mesh. There is no spin–orbit coupling, zero-point motion or temperature.", "known_errors": "On the cases calculated so far, the main method missed its check against published measurements, most of them taken from abstracts or at second hand: a crystal's lowest limit in shear differed from the stress at an indenter's first pop-in by 38% (1.9 GPa) at the median of 22 crystals, and was the higher in 12, and the order was right in 83% of the pairs whose measurements differ by over 30%. In a sample of cases, a finer k-mesh with less smearing moved most peaks by under 1%, but several metals' by up to 7%. Where a curve pauses, the mesh can also decide whether that pause counts as the first peak, and so change the value severalfold. Single points in a second code, our DFT code, on the same structures gave most peak stresses within 2%, and all over 1 GPa within 6%. Where PBEsol's peak was estimated in the same way as HSE06's, as a test, it missed that functional's own by 1% at the median, but by over 10% in a few cases.", "peak_stress_GPa": {"r2SCAN": 29.9, "PBEsol": 28.9, "RPBE": 26.1, "HSE06": 30.6}, "agreement": "The methods span 4.5 GPa, or 16% of their mean size.", "strain_at_the_peak_percent": {"r2SCAN": 24.5, "PBEsol": 24.5, "RPBE": 24.5}, "how_the_path_ends": {"r2SCAN, PBEsol and RPBE": "The stress passes through a smooth peak."}, "earlier_instability": "In r²SCAN the path becomes unstable at about 18.6% strain and 27.2 GPa, which is 91% of its highest stress, by a soft phonon at Γ. Beyond that the crystal would leave this path. It may fail there, or turn into a less symmetric form that carries more, which wasn't followed.", "peak_stress_over_modulus_under_this_load_r2SCAN": 0.166, "unstrained_crystal": {"space_group": "Fm-3m (225)", "conventional_cell_to_which_the_indices_refer": {"r2SCAN": {"a_ang": 4.497}, "PBEsol": {"a_ang": 4.467}, "RPBE": {"a_ang": 4.544}}, "modulus_under_this_load_from_the_elastic_constants_r2SCAN_GPa": 180, "the_same_from_a_parabola_through_the_path's_first_three_points_r2SCAN_GPa": 181, "structure_r2SCAN": {"cell_ang": [[1.59, 1.59, 2.249], [1.59, -1.59, 2.249], [3.18, 0.0, 0.0]], "atoms_ang": ["Sc 0.000 0.000 0.000", "N 3.180 0.000 2.249"]}}, "path_r2SCAN": {"columns": ["strain_percent", "stress_GPa", "energy_meV_per_atom", "volume_change_percent", "strain_along_z_percent", "the_Sc–N_bond_that_stretches_most_ang", "gap_eV"], "rows": ["0.0 | 0.0 | 0.0 | 0.0 | 0.0 | 2.249 | 0.33", "1.4 | 2.52 | 1.2 | 0.0 | 0.0 | 2.249 | 0.28", "3.5 | 6.28 | 7.8 | 0.0 | 0.1 | 2.251 | 0.2", "7.0 | 12.3 | 31.0 | 0.0 | 0.3 | 2.26 | 0.07", "10.5 | 17.9 | 68.9 | -0.1 | 0.6 | 2.274 | 0.0", "14.0 | 22.7 | 120.4 | -0.1 | 1.1 | 2.296 | 0.0", "17.5 | 26.4 | 183.1 | 0.0 | 1.9 | 2.325 | 0.0", "21.0 | 28.9 | 254.1 | 0.2 | 2.9 | 2.362 | 0.0", "24.5 | 29.9 | 329.7 | 0.7 | 4.3 | 2.41 | 0.0", "28.0 | 29.4 | 405.3 | 1.4 | 6.1 | 2.467 | 0.0", "31.5 | 27.8 | 477.2 | 2.5 | 8.1 | 2.533 | 0.0"]}, "tests_of_stability_r2SCAN": {"columns": ["strain_percent", "lowest_phonon", "stiffness_of_the_softest_long_wave_GPa"], "rows": ["14.0 | 4.99 THz at q = (0.5, -0.5, 0) | 88.6", "17.5 | 3.00 THz at Γ | 61.4", "21.0 | 4.38i THz at Γ | –"]}, "path_PBEsol_strain_percent_and_stress_GPa": "0.0 0.0; 1.4 2.39; 3.5 5.93; 7.0 11.6; 10.5 16.8; 14.0 21.4; 17.5 25.1; 21.0 27.7; 24.5 28.9; 28.0 28.7; 31.5 27.2", "path_RPBE_strain_percent_and_stress_GPa": "0.0 0.0; 1.4 2.27; 3.5 5.65; 7.0 11.1; 10.5 16.1; 14.0 20.3; 17.5 23.6; 21.0 25.6; 24.5 26.1; 28.0 25.2", "at_the_highest_stress_r2SCAN": {"space_group": "C2/m (12)", "stresses_xx_yy_zz_yz_xz_xy_GPa_tension_positive": [-0.01, 0.01, 0.02, 0.0, 29.9, 0.0], "bonds_in_the_cell_with_their_lengths_unstrained_and_here_ang": ["2 Sc–N: 2.25 to 2.41", "4 Sc–N: 2.25 to 2.21"], "structure": {"cell_ang": [[2.07, 1.606, 2.346], [2.07, -1.606, 2.346], [3.037, 0.0, 0.0]], "atoms_ang": ["Sc 0.000 0.000 0.000", "N 3.588 0.000 2.346"]}}, "gaps_there_on_HSE06's_mesh_eV": {"HSE06": 0.0, "r2SCAN": 0.0}, "run_times": ["r²SCAN relaxation of the crystal, in VASP (2 atoms): 120 s on 16 vCPUs (Intel Xeon).", "r²SCAN relaxations along the path, in VASP (2 atoms): 308 s on 16 vCPUs (AMD EPYC).", "r²SCAN single point at the peak, and a trial of moments, in VASP (2 atoms): 59 s on 16 vCPUs (AMD EPYC).", "HSE06 single point at the peak, in VASP (2 atoms): 425 s on 32 vCPUs (Intel Xeon).", "r²SCAN single point at the peak, in VASP (2 atoms): 18 s on 16 vCPUs (AMD EPYC).", "r²SCAN phonons and stiffness of the unstrained crystal, in VASP (32 atoms): 415 s on 32 vCPUs (AMD EPYC).", "r²SCAN phonons and stiffness of the strained crystal, in VASP, 3 runs (32 atoms): 567 to 1,178 s each on 32 vCPUs (AMD EPYC, Intel Xeon).", "PBEsol relaxation of the crystal, in VASP (2 atoms): 17 s on 16 vCPUs (AMD EPYC).", "PBEsol relaxations along the path, in VASP (2 atoms): 213 s on 16 vCPUs (AMD EPYC).", "RPBE relaxation of the crystal, in VASP (2 atoms): 12 s on 16 vCPUs (Intel Xeon).", "RPBE relaxations along the path, in VASP (2 atoms): 167 s on 16 vCPUs (Intel Xeon)."]}